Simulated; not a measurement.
{"reaction": "Ru(acac)3 + SiH4 → Ru(SiH3)(acac)2 + Hacac", "what": "Silylation in the gas: the SiH3 of SiH4 takes the place of acac on Ru, and that leaves with its H.", "abbreviations": {"Hacac": "acetylacetone (enol), C5H8O2", "acac": "acetylacetonate, C5H7O2"}, "about": "One reaction of two uncharged molecules in the gas. The first is a precursor for atomic layer or chemical vapour deposition, a fragment of one or the product of its earlier exchanges, and the other a co-reactant, etchant, by-product or radical that it may meet. Such reactions run where doses overlap, and are only analogues of those on a surface. The reaction was listed by rule, so the same pair may react faster in another way, and its molecules may never have been made. Each is taken as a monomer, though some, such as BH3 and many of Al's, dimerise. Formulas show which atoms are joined, and no multiple bonds.", "method": {"program": "PySCF 2.15.1, in Gaussian basis sets with density fitting. Elements beyond Kr have scalar-relativistic core potentials, and lighter ones no relativity.", "search": "The learned potential OrbMol-v2 searched each molecule's shapes, conformers and spins. It sought the path from random guesses with the bonds half made, and by drawing the free molecules together, and followed each saddle down on both sides. Isomers of one complex are taken to interconvert freely.", "structures": "The lowest few forms of each molecule and the lowest path's saddles were relaxed in ωB97X-D3(BJ), in def2-TZVP with def2-SVP on C and H. So were that path's intermediates, and the reactants' complex and the deepest one where the potential binds them by over 34 kJ/mol, in one whole spin. That functional also gave the harmonic vibrations (by finite differences), the dipoles, the Mayer bond orders and the Hirshfeld charges, whose free atoms are spherical, spin-restricted Hartree–Fock ones.", "energies": "Single points on those structures in def2-TZVPD, with no counterpoise correction. ωB97M-V is the main method, and each molecule has the spin that is lowest in it. Open shells are unrestricted, and so is a singlet saddle, pair's complex or molecule with a partly filled d shell, where ωB97X-D3(BJ) finds that lower. Those states were tested for stability only in that functional, from which the others start. The d⁰ molecules of Cr, Ru and Os were tested too, unless a doubt says otherwise, but are taken as open shells only where all four functionals prefer that by 8 kJ/mol or more, since exact exchange favours it. Other singlet molecules are restricted and untested. r²SCAN has no exact exchange, and usually puts barriers too low. Spin–orbit coupling is left out, but for the levels of free O, OH and halogen atoms, which are from separate first-order PBE0 runs in our DFT code.", "thermal_terms": "Ideal gases at 1 bar, of rigid rotors with unscaled harmonic vibrations, each in one conformer. The entropy of modes under about 100 cm⁻¹ is damped by Grimme's formula. All the methods share these terms.", "rates": "Transition-state theory from the free reactants over each saddle, with Eckart's tunnelling. That is in series with their meeting, as hard spheres 5 Å across, and with the products' parting, by detailed balance with such a meeting (or for a single product, with its falling apart at kT/h). They're forward rates, in the limit of high pressure, with any complex in a steady state. An error of 10 kJ/mol changes one eightfold at 300 °C. The shared entropies' error can be tenfold too, and isn't in the spread."}, "known_errors": ["Against measurements on small molecules, ωB97M-V missed three of our five marks. Its reaction enthalpies are off by 7 kJ/mol on average (8%) in 27 cases with no transition metal, which passed, and by 20 (24%) in 14 with one, which missed. Its 16 rates of abstraction are off threefold on average, which passed. Its 12 other rates are off twentyfold, and their changes between like cases by 106%, which missed. The worst are its only two of transition metals: Ti(NMe2)4 with NH3 is ten million times too slow, for no known reason, and Fe(CO)4 with H2, which changes spin, 20,000 times too fast. Its 20 activation energies are off by 7 kJ/mol (42%), which missed. In that order CCSD(T), which lacks that Ti case, is off by 6%, 16%, elevenfold, eightfold and 21%. Four more cases have no calculated rate. Nearly all the rates are of silanes and germanes, and none is of Mo, W, Ru, Rh or Ir, nor of an exchange between centres, a silylation, an addition to an oxo or a transfer of O.", "In 47 random cases with a rate, most of them small, a separate search from other random starts gave one over ten times higher in 1 (2%), by 300,000 times, and over ten times lower in 2.", "DFT refines only the potential's lowest saddle for a stage, unless that fails. "], "molecules": {"Ru(acac)3": {"spin": "doublet", "reacting_bonds": ["Ru–O 2.00 Å, order 0.58; summed over that group's 2 donor atoms, 1.09"], "charges_e": ["Ru +0.57"], "dipole_D": 0.9, "symmetry_number": 2}, "SiH4": {"spin": "singlet", "reacting_bonds": ["H–Si 1.48 Å, order 0.96"], "dipole_D": 0.0, "symmetry_number": 12}, "Ru(SiH3)(acac)2": {"spin": "doublet", "reacting_bonds": ["Ru–Si 2.27 Å, order 1.17"], "charges_e": ["Ru +0.41"], "dipole_D": 1.17, "symmetry_number": 1}, "Hacac": {"spin": "singlet", "reacting_bonds": ["H–O 1.01 Å, order 0.86"], "dipole_D": 3.23, "symmetry_number": 1}}, "reaction_enthalpy_at_298_K_kJ_mol": {"ωB97M-V": 53.2, "PW6B95-D3(BJ)": 36.3, "PBE0-D3(BJ)": 25.6, "r²SCAN-D4": 51.6, "range": "27.6 kJ/mol, 66% of their mean size", "signs": "agree"}, "of_which_zero_point_kJ_mol": 8.8, "reaction_entropy_at_298_K_J_mol_K": 58.7, "ωB97M-V_reaction_free_energy_at_1_bar_kJ_mol": {"100 °C": 30.9, "200 °C": 24.4, "300 °C": 17.9, "400 °C": 11.4}, "paths": [{"whole_spin": "doublet", "tries": 208, "path": "The lowest found. A lower one may exist.", "stages": [{"saddle_between": "the reactants' complex and the products' complex, by descents on the potential, whose saddle is like this one", "imaginary_mode_cm-1": "1161i", "enthalpy_over_the_free_reactants_at_298_K_kJ_mol": {"ωB97M-V": 122.9, "PW6B95-D3(BJ)": 117.4, "PBE0-D3(BJ)": 99.3, "r²SCAN-D4": 97.9, "range": "25.0 kJ/mol, 23% of their mean size", "signs": "agree"}, "of_which_zero_point_kJ_mol": -0.4, "entropy_at_298_K_J_mol_K": -143.2, "parting": ["Ru–O 2.01 Å, order 0.61; summed over that group's 2 donor atoms, 0.64", "H–Si 1.89 Å, order 0.20"], "forming": ["Ru–Si 2.43 Å, order 0.86", "H–O 1.32 Å, order 0.35"], "other_bonds_between_the_two": ["Ru–H 1.81 Å, order 0.30"], "charge_on_the_first_reactants_atoms_e": 0.1, "spin_on_them": 1.01, "structure_Å": "Ru 0.00 0.00 0.00; C 1.74 -2.91 2.80; H 2.48 -3.71 2.65; H 2.12 -2.17 3.51; H 0.82 -3.34 3.24; C 1.37 -2.21 1.51; O 0.64 -1.19 1.63; C 1.85 -2.74 0.28; H 2.49 -3.62 0.35; C 1.55 -2.28 -1.00; C 2.12 -3.01 -2.20; H 2.74 -3.87 -1.92; H 2.71 -2.30 -2.79; H 1.29 -3.35 -2.84; O 0.81 -1.29 -1.32; C -0.96 2.43 3.37; H -0.35 2.98 4.10; H -1.50 1.62 3.88; H -1.71 3.10 2.92; C -0.13 1.83 2.26; O -0.80 1.21 1.37; C 1.27 2.00 2.25; H 1.71 2.57 3.07; C 2.12 1.60 1.22; C 3.58 1.96 1.24; H 3.86 2.51 2.15; H 4.18 1.04 1.17; H 3.81 2.57 0.36; O 1.76 0.94 0.18; C -2.40 -3.08 -1.17; H -1.38 -3.44 -1.37; H -3.08 -3.39 -1.97; H -2.72 -3.53 -0.21; C -2.34 -1.58 -1.00; O -1.61 -1.20 -0.01; C -3.11 -0.76 -1.83; H -3.73 -1.27 -2.58; C -3.25 0.64 -1.72; C -4.30 1.35 -2.54; H -4.88 2.01 -1.89; H -3.78 1.98 -3.28; H -4.97 0.65 -3.07; O -2.55 1.38 -0.96; Si 0.05 1.29 -2.05; H -0.85 0.88 -3.17; H -0.10 2.77 -1.87; H 1.44 1.06 -2.52; H -1.33 0.92 -0.81"}], "lowest_complexes_found": [{"what": "the products' complex", "enthalpy_over_the_free_reactants_at_298_K_kJ_mol": {"ωB97M-V": 23.4, "PW6B95-D3(BJ)": 7.7, "PBE0-D3(BJ)": -3.4, "r²SCAN-D4": 26.3, "range": "29.7 kJ/mol, 195% of their mean size", "signs": "differ"}, "entropy_at_298_K_J_mol_K": -121.6, "parting": ["Ru–O 5.03 Å, order 0.00", "H–Si 4.07 Å, order 0.00"], "forming": ["Ru–Si 2.27 Å, order 1.18", "H–O 1.01 Å, order 0.86"], "other_bonds_between_the_two": ["O–H 1.60 Å, order 0.16"], "charge_on_the_first_reactants_atoms_e": -0.01, "spin_on_them": 1.02}]}], "rates": {"°C": [100, 200, 300, 400], "log10_rate_constant_cm3_per_molecule_and_s": {"ωB97M-V": [-30.7, -27.1, -24.6, -22.9], "PW6B95-D3(BJ)": [-29.9, -26.5, -24.1, -22.5], "PBE0-D3(BJ)": [-27.4, -24.5, -22.5, -21.0], "r²SCAN-D4": [-27.2, -24.3, -22.4, -20.9], "range": [3.5, 2.8, 2.2, 2.0]}, "ωB97M-V_log10_chance_per_collision": [-21.3, -17.7, -15.3, -13.6], "ωB97M-V_limited_at_300_°C_by": "a saddle", "ωB97M-V_tunnelling_factor_at_the_highest_saddle": [2.7, 1.8, 1.5, 1.3]}, "doubts": ["Some of these results are doubtful; see the notes after them."], "notes_on_the_results": {"doubts": ["On the potential the doublet saddle's descent towards the reactants stops in a strained form, about 91 kJ/mol over them. The way between the two wasn't sought, so the barrier may be higher."]}, "run_times": ["search over shapes, conformers and spins, with the learned potential OrbMol-v2, 2 runs (33 to 43 atoms): 239 to 282 s each on 16 vCPUs (AMD EPYC).", "ωB97X-D3(BJ) relaxations and vibrations, and single points in four functionals, in PySCF, 2 runs (33 to 43 atoms): 7,765 to 23,946 s each on 32 vCPUs (AMD EPYC, Intel Xeon).", "search over shapes, conformers and spins, with the learned potential OrbMol-v2, 2 runs (5 to 15 atoms): 13 to 67 s each on 4 vCPUs (AMD EPYC, Intel Xeon).", "ωB97X-D3(BJ) relaxations and vibrations, and single points in four functionals, in PySCF (5 atoms): 24 s on 4 vCPUs (AMD EPYC).", "ωB97X-D3(BJ) relaxations and vibrations, and single points in four functionals, in PySCF (15 atoms): 399 s on 8 vCPUs (AMD EPYC).", "search for a reaction's path, with the learned potential OrbMol-v2 (48 atoms): 5,295 s on 16 vCPUs (AMD EPYC).", "ωB97X-D3(BJ) saddle search and vibrations, and single points in four functionals, in PySCF (48 atoms): 29,627 s on 32 vCPUs (AMD EPYC).", "a complex's relaxation in PySCF, with no result as it passed its time limit: 60,004 s on 32 vCPUs (AMD EPYC).", "ωB97X-D3(BJ) relaxation of a complex, its vibrations, and single points in four functionals, in PySCF (48 atoms): 32,009 s on 60 vCPUs (Intel Xeon).", "search for a reaction's path, with the learned potential OrbMol-v2 (48 atoms): 3,820 s on 32 vCPUs (AMD EPYC)."]}